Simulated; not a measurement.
{"material": "P3₂21 SiO₂(10-10) on Imma MgB₇(011)", "family": "junctions of semiconductors and insulators", "design": {"substrate": "MgB7", "film": "SiO2", "fit": 1}, "method": "One abrupt interface between two stoichiometric slabs in vacuum, at 0 K, with the film strained to the substrate. Indices are on the axes of each space group's standard setting. Each crystal was relaxed beforehand in r²SCAN+rVV10 in VASP. The learned potential PET-MAD ranked its faces and endings, and with D3 chose the arrangement, and but for magnetic metals and some other magnets set the film's thinning and inner displacements and each slab's far face, which DFT holds as they are. r²SCAN+rVV10 in our DFT code (PAW, 480 eV, dipole correction) relaxed up to 6 Å on each side of the interface, and the same atoms of each slab alone, for up to three pairs of endings. The values are those of the pair with the highest work of separation less the cost of its two cuts, which is the potential's less what the bare slabs gain in DFT. That pair's bare film is then compared, by its shape, with a table, made once beforehand, of the substrates that this library's calculations relaxed for the same cut of its face. Here the most like of them lies clearly above the lowest in a cell that tiles this one, of those with no more paired anions. So the film is also started from that lowest slab, strained to fit, and relaxed and run in the same way as the search's. It ends 0.84 J/m² lower, so the work of separation, the film's bare levels and the dipole are that film's. The field that carries the film's band edges to the interface in the joined cell is still fitted with the search's own film. Band edges are those of the unstrained bulk crystals in HSE06, plus any spin–orbit shift, lined up by the atoms' potentials in each slab's middle, and followed to the interface along any field there.", "check_against_measurements": {"summary": "The valence offsets were compared with published measurements on 103 pairs, whatever face was measured, and the conduction offsets on 40, many of them derived from measured gaps. They were 0.91 and 0.93 eV off (root mean square). Half of the valence offsets were within 0.38 eV, but 19 missed by over 1 eV, and the worst by 3.9 eV. Sorted afterwards, those with a face that is said to be made neutral by a partly filled plane, or with a warning of a field, did no better than predicting no change, and those with a gap of over 6 eV were about 1.2 eV off. The work and the dipole are unchecked. About a fifth of the library was added after this comparison: most of its magnets, ordered alloys and semimetals, every crystal of over 24 atoms, and those with Pr, Nd or a noble gas.", "properties": {"valence offset": {"bar": "missed, with a mean error in a change of 0.92 eV, against a bar of 0.35 and 1.76 for predicting no change", "least_change_taken_as_resolved": "0.95 eV"}, "conduction offset": {"bar": "missed, with a mean error in a change of 0.70 eV, against a bar of 0.35 and 1.42 for predicting no change", "least_change_taken_as_resolved": "0.95 eV"}}}, "known_limit": "Our DFT code often warns that a k-mesh, which is shifted off Γ, lacks the crystal's symmetry. For 107 bulk crystals with that warning, the HSE06 gaps were within 0.1 eV of VASP's. Its effect on the slabs is untested.", "warnings": ["Only those faces of MgB₇ that have small cells were tried, so it may have one of lower energy.", "Nothing tests how far the two crystals would react in time, or whether this interface could be grown. Other faces, endings or oxygen contents can give very different values."], "caution": "Some of these results are doubtful; see the notes after them.", "substrate": {"formula": "MgB7", "space_group": "Imma", "lattice_lengths_A": [5.954, 10.416, 8.092], "face": "(011)", "cells_in_the_ending": 1, "outer_planes_before_relaxing": "MgB₅, B₄ at 1.1 Å, B at 1.3 Å, B at 2.0 Å", "on_the_relaxed_bare_face": "each element's outermost atom lies at a depth of 0.0 Å for B and 0.2 Å for Mg", "hse06_gap_eV": 2.15, "r2scan_rvv10_gap_without_spin_orbit_coupling_eV": 1.67, "spin_orbit_coupling_included": false, "bare_ionisation_energy_eV": 5.92, "bare_electron_affinity_eV": 3.77}, "film": {"formula": "SiO2", "space_group": "P3_221", "lattice_lengths_A": [4.874, 4.874, 5.383], "face": "(10-10)", "cells_in_the_ending": 1, "outer_planes_before_relaxing": "O, SiO at 0.7 Å, SiO at 1.2 Å, O at 1.9 Å", "on_the_relaxed_bare_face": "each element's outermost atom lies at a depth of 0.0 Å for O and 1.2 Å for Si", "note": "The lattice lengths are the unstrained crystal's, and the bare levels the strained film's.", "hse06_gap_eV": 7.86, "r2scan_rvv10_gap_without_spin_orbit_coupling_eV": 6.59, "spin_orbit_coupling_included": false, "bare_ionisation_energy_eV": null, "bare_electron_affinity_eV": null}, "fit": "3 cells of SiO₂(10-10) on 2 of MgB₇(011), with [1-213] along [1-11], in 78.5 Å² and 327 atoms; the film is strained by +0.9% and −1.1% in the plane and −0.1% along its normal", "values": {"valence_offset_eV": -3.4, "conduction_offset_eV": 2.31, "work_of_separation_J_per_m2": 2.4, "shortest_distance_across_A": 1.45, "interface_dipole_eV": null, "alignment": "straddling (type I), with the lower conduction edge in MgB₇ and the higher valence edge in MgB₇"}, "standard_errors": {}, "definitions": {"valence_offset_eV": "The film's valence edge less the substrate's.", "conduction_offset_eV": "The film's conduction edge less the substrate's.", "work_of_separation_J_per_m2": "The energy to part the interface into two relaxed slabs, with the film still strained.", "shortest_distance_across_A": "The shortest distance between an atom of the substrate and one of the film.", "interface_dipole_eV": "How far joining raises the film's levels against the substrate's, from where a common vacuum level puts them."}, "search": ["the learned potential PET-MAD, with D3's dispersion, relaxed 32 placings of 2 pairs of endings, and has a work of separation of 3.28 J/m² for this one, against its own bare slabs", "MgB₇ ends, before relaxing and in one cell of its face, in MgB₅, B₄ at 1.1 Å, B at 1.3 Å, B at 2.0 Å", "SiO₂ ends, before relaxing and in one cell of its face, in O, SiO at 0.7 Å, SiO at 1.2 Å, O at 1.9 Å", "SiO₂ is chiral, and the search may have laid it in either hand"], "other_endings": ["with SiO₂ ending in O, Si at 0.6 Å, O at 1.1 Å, O at 1.7 Å, the search's own cells rank 0.52 J/m² behind in the same DFT, and that pair was taken no further"], "bonding": "shortest distance across 1.45 Å (O–B, the film's atom first); contacts within 1.17 times their covalent radii and 0.7 Å of both atoms' shortest: O–B 5.1 per nm² at 1.45–1.63 Å, O–Mg 2.5 per nm² at 1.85–2.17 Å, Si–B 3.8 per nm² at 1.95–2.13 Å", "structure": {"cell_A": [[-2.977, 6.595, 0.0], [-8.932, -6.595, 0.0], [0.0, 0.0, 53.76]], "symbols": "B B Mg B B B B B B B B B B B B Mg Mg B B B B B B B B B B B B Mg B B B B Mg B B B B B B B B B B B B Mg Mg B B B B B B B B B B B B Mg B B B B Mg B B B B B B B B B B B B Mg Mg B B B B B B B B B B B B Mg B B B B Mg B B B B B B B B B B B B Mg Mg B B B B B B B B B B B B Mg B B B B Mg B B B B B B B B B B B B Mg Mg B B B B B B B B B B B B Mg B B B B Mg B B B B B B B B B B B B Mg Mg B B B B B B B B B B B B Mg B B O Si O O O Si Si O O O Si O O O Si Si O O O Si O O O Si Si O O O Si O O O Si Si O O O Si O O O Si Si O O O Si O O O Si Si O O O Si O O O Si Si O O O Si O O O Si Si O O O Si O O O Si Si O O O Si O O O Si Si O O O Si O O O Si Si O O O Si O O O Si Si O O O Si O O O Si Si O O O Si O O O Si Si O O O Si O O O Si Si O O", "substrate_atoms": 192, "positions_from_the_learned_potential_A": [[-2.13, 2.18, 6.88], [-3.83, 2.18, 6.89], [-2.95, 4.42, 7.03], [-4.35, 0.4, 6.93], [-1.6, 0.41, 6.93], [-8.93, -0.61, 7.17], [-8.93, -6.31, 7.46], [-2.98, 1.0, 7.81], [-8.02, -3.61, 7.86], [-9.84, -3.61, 7.86], [-8.93, -2.07, 8.1], [-8.93, -4.88, 8.68], [-7.48, -2.5, 9.14], [-10.38, -2.5, 9.14], [-2.98, 4.87, 9.27], [-10.45, -0.09, 9.23], [-7.42, -0.09, 9.23], [-2.98, 1.47, 9.57], [-1.47, 2.37, 9.53], [-4.49, 2.37, 9.52], [-8.93, -1.79, 9.95], [-8.93, -4.62, 10.52], [-9.85, -3.07, 10.79], [-8.01, -3.07, 10.79], [-2.98, 5.56, 10.87], [-8.93, -0.21, 10.83], [-8.93, -5.96, 11.61], [-10.44, -0.43, 11.73], [-7.43, -0.43, 11.73], [-2.98, 1.88, 11.78], [-3.9, 4.41, 11.88], [-2.05, 4.41, 11.88], [-5.03, 0.48, 13.15], [-0.93, 0.48, 13.15], [-8.93, -3.58, 13.25], [-7.43, -1.27, 13.3], [-10.44, -1.27, 13.3], [-2.98, 4.25, 13.42], [-8.93, -1.45, 14.16], [-2.98, 5.94, 14.17], [-2.05, 1.35, 14.26], [-3.9, 1.35, 14.26], [-2.98, 2.88, 14.49], [-2.98, 0.07, 15.11], [-1.51, 2.5, 15.5], [-4.45, 2.5, 15.5], [-8.93, -3.23, 15.54], [-7.44, -1.67, 15.71], [-10.42, -1.67, 15.71], [-2.98, 6.49, 15.88], [-4.45, 0.77, 15.92], [-1.51, 0.77, 15.92], [-2.98, 3.19, 16.31], [-2.98, 0.38, 16.93], [-3.9, 1.92, 17.16], [-2.05, 1.92, 17.16], [-8.93, -2.68, 17.25], [-2.98, 4.71, 17.26], [-8.93, -0.99, 18.0], [-7.46, -2.06, 18.12], [-10.4, -2.06, 18.12], [-8.93, -6.35, 18.17], [-9.86, -3.82, 18.27], [-8.0, -3.82, 18.27], [-8.0, -1.15, 19.54], [-9.86, -1.15, 19.54], [-2.98, 1.38, 19.64], [-10.4, -2.9, 19.69], [-7.46, -2.9, 19.69], [-8.93, -3.97, 19.81], [-2.98, 3.49, 20.59], [-8.93, -2.29, 20.56], [-11.0, -0.27, 20.65], [-6.87, -0.28, 20.6], [-8.94, -5.32, 20.9], [-2.98, 5.06, 21.52], [-4.48, 0.9, 21.83], [-1.48, 0.91, 21.92], [-2.99, 1.82, 21.94], [-10.44, -3.24, 22.22], [-4.44, 3.38, 22.21], [-8.93, -1.7, 22.25], [-7.41, -0.85, 22.27], [-10.45, -0.85, 22.31], [-8.92, -5.04, 22.73], [-2.99, 5.38, 23.36], [-0.95, 0.33, 23.57], [-5.0, 0.32, 23.45], [-3.04, 2.4, 23.86], [-8.91, -3.54, 23.78], [-2.98, 4.1, 24.58], [-1.53, 2.97, 24.63], [-4.56, 2.97, 24.69], [-8.57, -1.32, 24.47], [-3.94, 1.08, 24.61], [-2.13, 1.12, 24.63], [-8.08, 2.18, 6.88], [-6.8, -4.42, 6.89], [-5.93, -2.18, 7.03], [-10.31, 0.4, 6.93], [-7.55, 0.41, 6.93], [-2.98, -0.61, 7.17], [-5.95, 0.29, 7.46], [-8.93, 1.0, 7.81], [-5.04, 2.99, 7.86], [-6.86, 2.99, 7.86], [-2.98, -2.07, 8.1], [-5.96, 1.72, 8.68], [-4.5, 4.09, 9.14], [-4.43, -2.5, 9.14], [-5.95, -1.73, 9.27], [-4.49, -0.09, 9.23], [-1.47, -0.09, 9.23], [-8.93, 1.47, 9.57], [-7.42, 2.37, 9.53], [-7.47, -4.23, 9.52], [-2.98, -1.79, 9.95], [-5.95, 1.98, 10.52], [-6.87, 3.52, 10.79], [-5.03, 3.52, 10.79], [-5.95, -1.04, 10.87], [-2.98, -0.21, 10.83], [-5.95, 0.64, 11.61], [-4.48, -0.43, 11.73], [-1.47, -0.43, 11.73], [-8.93, 1.88, 11.78], [-6.88, -2.19, 11.88], [-5.03, -2.19, 11.88], [-10.98, 0.48, 13.15], [-6.88, 0.48, 13.15], [-5.95, 3.01, 13.25], [-4.45, 5.32, 13.3], [-4.48, -1.27, 13.3], [-5.95, -2.34, 13.42], [-2.98, -1.45, 14.16], [-5.95, -0.66, 14.17], [-8.0, 1.35, 14.26], [-9.86, 1.35, 14.26], [-5.95, -3.72, 14.49], [-8.93, 0.07, 15.11], [-7.46, 2.5, 15.5], [-7.43, -4.1, 15.5], [-5.95, 3.37, 15.54], [-4.47, 4.93, 15.71], [-4.47, -1.67, 15.71], [-5.95, -0.11, 15.88], [-10.4, 0.77, 15.92], [-7.46, 0.77, 15.92], [-5.95, -3.41, 16.31], [-8.93, 0.38, 16.93], [-6.88, -4.68, 17.16], [-8.0, 1.92, 17.16], [-5.95, 3.92, 17.25], [-5.95, -1.89, 17.26], [-2.98, -0.99, 18.0], [-4.48, 4.53, 18.12], [-4.45, -2.06, 18.12], [-5.95, 0.25, 18.17], [-6.88, 2.78, 18.27], [-5.03, 2.78, 18.27], [-2.05, -1.15, 19.54], [-3.9, -1.15, 19.54], [-8.93, 1.38, 19.64], [-4.45, -2.9, 19.69], [-4.48, 3.69, 19.69], [-5.95, 2.62, 19.81], [-5.96, -3.12, 20.55], [-5.95, 4.31, 20.55], [-5.02, -0.26, 20.6], [-0.94, -0.26, 20.66], [-5.95, 1.26, 20.85], [-5.95, -1.55, 21.46], [-10.45, 0.88, 21.88], [-7.41, 0.88, 21.83], [-8.94, 1.76, 21.84], [-7.43, 3.31, 22.07], [-7.45, -3.28, 22.13], [-2.97, -1.71, 22.23], [-1.47, -0.83, 22.33], [-4.48, -0.84, 22.23], [-5.94, 1.57, 22.65], [-5.93, -1.24, 23.29], [-6.83, 0.29, 23.48], [-10.98, 0.28, 23.55], [-5.94, -4.36, 23.58], [-5.98, 3.09, 23.67], [-5.86, -2.72, 24.21], [-7.5, 2.91, 24.39], [-7.28, -3.75, 24.51], [-3.35, -1.23, 24.42], [-9.86, 1.15, 24.53], [-7.84, 1.21, 24.5], [-3.56, 2.09, 46.88], [-10.0, -0.75, 45.61], [-1.55, 1.53, 45.06], [-10.89, -1.56, 44.53], [-8.52, -3.71, 43.94], [-9.68, -4.8, 43.68], [-7.04, -3.34, 43.42], [-8.95, -6.15, 43.17], [-1.82, 2.29, 42.59], [-2.72, 4.71, 42.03], [-2.01, 3.39, 41.42], [-9.47, -2.82, 40.86], [-2.95, 2.8, 40.26], [-0.58, 0.71, 39.7], [-8.69, -2.58, 39.47], [-8.02, -5.53, 39.18], [-7.97, -3.93, 38.95], [-9.76, -2.08, 38.37], [-3.73, 2.53, 37.78], [-9.95, -0.99, 37.2], [-1.53, 1.58, 36.64], [-10.89, -1.6, 36.04], [-8.52, -3.69, 35.49], [-9.68, -4.78, 35.25], [-7.03, -3.33, 34.96], [-8.96, -6.13, 34.73], [-1.82, 2.31, 34.15], [-2.73, 4.73, 33.56], [-2.01, 3.41, 32.99], [-9.47, -2.82, 32.42], [-2.95, 2.8, 31.82], [-0.58, 0.71, 31.27], [-8.69, -2.58, 31.03], [-8.03, -5.54, 30.74], [-7.98, -3.94, 30.51], [-9.65, -2.04, 29.86], [-3.61, 2.59, 29.38], [-9.86, -0.92, 28.72], [-1.42, 1.49, 28.3], [-10.42, -1.67, 27.39], [-8.31, -3.94, 27.19], [-9.44, -5.06, 26.99], [-7.06, -3.23, 26.41], [-8.86, -6.45, 26.42], [-1.58, 1.99, 25.79], [-5.55, -2.3, 46.88], [-3.06, 1.45, 45.61], [-6.51, 3.73, 45.06], [-3.94, 0.64, 44.53], [-4.55, 5.08, 43.94], [-5.71, 3.99, 43.68], [-3.07, 5.45, 43.42], [-4.98, 2.64, 43.17], [-3.81, -2.11, 42.59], [-4.71, 0.31, 42.03], [-3.99, -1.0, 41.42], [-2.53, -0.62, 40.86], [-4.93, -1.6, 40.26], [-5.54, 2.91, 39.7], [-1.74, -0.38, 39.47], [-4.05, 3.27, 39.18], [-4.0, 4.86, 38.95], [-2.82, 0.12, 38.37], [-5.71, -1.86, 37.78], [-3.0, 1.21, 37.2], [-6.5, 3.78, 36.64], [-3.94, 0.6, 36.04], [-4.55, 5.1, 35.49], [-5.71, 4.01, 35.25], [-3.06, 5.47, 34.96], [-5.0, 2.66, 34.73], [-3.81, -2.08, 34.15], [-4.72, 0.34, 33.56], [-4.0, -0.99, 32.99], [-2.53, -0.62, 32.42], [-4.93, -1.6, 31.82], [-5.54, 2.91, 31.27], [-1.74, -0.38, 31.03], [-4.05, 3.29, 30.76], [-3.99, 4.87, 30.53], [-2.84, 0.1, 29.95], [-5.68, -1.84, 29.34], [-2.93, 1.25, 28.84], [-6.35, 3.62, 28.39], [-3.89, 0.77, 27.66], [-4.09, 4.78, 27.53], [-5.53, 4.17, 27.12], [-2.87, 5.09, 26.49], [-4.97, 2.83, 26.21], [-3.43, -1.5, 26.24], [-10.51, -0.1, 46.88], [-5.04, -2.95, 45.61], [-8.5, -0.67, 45.06], [-5.93, -3.76, 44.53], [-6.54, 0.68, 43.94], [-7.7, -0.41, 43.68], [-5.05, 1.05, 43.42], [-6.97, -1.75, 43.17], [-8.77, 0.09, 42.59], [-6.69, -4.09, 42.03], [-8.95, 1.19, 41.42], [-7.49, 1.57, 40.86], [-9.89, 0.6, 40.26], [-7.52, -1.49, 39.7], [-6.7, 1.82, 39.47], [-6.04, -1.13, 39.18], [-5.99, 0.46, 38.95], [-7.78, 2.31, 38.37], [-10.67, 0.34, 37.78], [-4.99, -3.19, 37.2], [-8.48, -0.62, 36.64], [-5.92, -3.8, 36.04], [-6.53, 0.71, 35.49], [-7.69, -0.38, 35.25], [-5.05, 1.07, 34.96], [-6.98, -1.73, 34.73], [-8.77, 0.12, 34.15], [-6.7, -4.06, 33.56], [-8.96, 1.21, 32.99], [-7.49, 1.58, 32.42], [-9.89, 0.6, 31.82], [-7.52, -1.49, 31.27], [-6.7, 1.82, 31.03], [-6.03, -1.12, 30.75], [-5.99, 0.47, 30.5], [-7.82, 2.31, 29.93], [-10.77, 0.27, 29.32], [-4.94, -3.16, 28.77], [-8.46, -0.17, 28.28], [-5.79, -3.51, 27.41], [-6.31, 0.66, 26.83], [-7.7, -0.09, 26.88], [-4.78, 1.13, 26.38], [-7.56, -1.61, 26.29], [-8.7, 0.57, 25.65]], "relaxed_positions_A": [[-2.13, 2.18, 6.88], [-3.83, 2.18, 6.89], [-2.95, 4.42, 7.03], [-4.35, 0.4, 6.93], [-1.6, 0.41, 6.93], [-8.93, -0.61, 7.17], [-8.93, -6.31, 7.46], [-2.98, 1.0, 7.81], [-8.02, -3.61, 7.86], [-9.84, -3.61, 7.86], [-8.93, -2.07, 8.1], [-8.93, -4.88, 8.68], [-7.48, -2.5, 9.14], [-10.38, -2.5, 9.14], [-2.98, 4.87, 9.27], [-10.45, -0.09, 9.23], [-7.42, -0.09, 9.23], [-2.98, 1.47, 9.57], [-1.47, 2.37, 9.53], [-4.49, 2.37, 9.52], [-8.93, -1.79, 9.95], [-8.93, -4.62, 10.52], [-9.85, -3.07, 10.79], [-8.01, -3.07, 10.79], [-2.98, 5.56, 10.87], [-8.93, -0.21, 10.83], [-8.93, -5.96, 11.61], [-10.44, -0.43, 11.73], [-7.43, -0.43, 11.73], [-2.98, 1.88, 11.78], [-3.9, 4.41, 11.88], [-2.05, 4.41, 11.88], [-5.03, 0.48, 13.15], [-0.93, 0.48, 13.15], [-8.93, -3.58, 13.25], [-7.43, -1.27, 13.3], [-10.44, -1.27, 13.3], [-2.98, 4.25, 13.42], [-8.93, -1.45, 14.16], [-2.98, 5.94, 14.17], [-2.05, 1.35, 14.26], [-3.9, 1.35, 14.26], [-2.98, 2.88, 14.49], [-2.98, 0.07, 15.11], [-1.51, 2.5, 15.5], [-4.45, 2.5, 15.5], [-8.93, -3.23, 15.54], [-7.44, -1.67, 15.71], [-10.42, -1.67, 15.71], [-2.98, 6.49, 15.88], [-4.45, 0.77, 15.92], [-1.51, 0.77, 15.92], [-2.98, 3.19, 16.31], [-2.98, 0.38, 16.93], [-3.9, 1.92, 17.16], [-2.05, 1.92, 17.16], [-8.93, -2.68, 17.25], [-2.98, 4.71, 17.26], [-8.93, -0.99, 18.0], [-7.46, -2.06, 18.12], [-10.4, -2.06, 18.12], [-8.93, -6.35, 18.17], [-9.86, -3.82, 18.27], [-8.0, -3.82, 18.27], [-8.0, -1.15, 19.54], [-9.86, -1.15, 19.54], [-2.98, 1.38, 19.64], [-10.4, -2.9, 19.69], [-7.46, -2.9, 19.69], [-8.93, -3.97, 19.81], [-2.99, 3.51, 20.6], [-8.93, -2.3, 20.56], [-11.0, -0.28, 20.64], [-6.87, -0.26, 20.61], [-8.93, -5.33, 20.88], [-2.98, 5.05, 21.51], [-4.47, 0.91, 21.85], [-1.49, 0.92, 21.92], [-2.99, 1.82, 21.97], [-10.44, -3.23, 22.26], [-4.44, 3.4, 22.32], [-8.93, -1.68, 22.24], [-7.4, -0.84, 22.26], [-10.45, -0.85, 22.31], [-8.93, -5.03, 22.72], [-2.99, 5.35, 23.37], [-0.95, 0.31, 23.56], [-4.97, 0.3, 23.48], [-3.0, 2.37, 23.91], [-8.89, -3.56, 23.82], [-2.95, 4.09, 24.65], [-1.5, 2.9, 24.67], [-4.48, 2.91, 24.78], [-8.37, -1.4, 24.54], [-3.9, 1.02, 24.66], [-2.09, 1.09, 24.65], [-8.08, 2.18, 6.88], [-6.8, -4.42, 6.89], [-5.93, -2.18, 7.03], [-10.31, 0.4, 6.93], [-7.55, 0.41, 6.93], [-2.98, -0.61, 7.17], [-5.95, 0.29, 7.46], [-8.93, 1.0, 7.81], [-5.04, 2.99, 7.86], [-6.86, 2.99, 7.86], [-2.98, -2.07, 8.1], [-5.96, 1.72, 8.68], [-4.5, 4.09, 9.14], [-4.43, -2.5, 9.14], [-5.95, -1.73, 9.27], [-4.49, -0.09, 9.23], [-1.47, -0.09, 9.23], [-8.93, 1.47, 9.57], [-7.42, 2.37, 9.53], [-7.47, -4.23, 9.52], [-2.98, -1.79, 9.95], [-5.95, 1.98, 10.52], [-6.87, 3.52, 10.79], [-5.03, 3.52, 10.79], [-5.95, -1.04, 10.87], [-2.98, -0.21, 10.83], [-5.95, 0.64, 11.61], [-4.48, -0.43, 11.73], [-1.47, -0.43, 11.73], [-8.93, 1.88, 11.78], [-6.88, -2.19, 11.88], [-5.03, -2.19, 11.88], [-10.98, 0.48, 13.15], [-6.88, 0.48, 13.15], [-5.95, 3.01, 13.25], [-4.45, 5.32, 13.3], [-4.48, -1.27, 13.3], [-5.95, -2.34, 13.42], [-2.98, -1.45, 14.16], [-5.95, -0.66, 14.17], [-8.0, 1.35, 14.26], [-9.86, 1.35, 14.26], [-5.95, -3.72, 14.49], [-8.93, 0.07, 15.11], [-7.46, 2.5, 15.5], [-7.43, -4.1, 15.5], [-5.95, 3.37, 15.54], [-4.47, 4.93, 15.71], [-4.47, -1.67, 15.71], [-5.95, -0.11, 15.88], [-10.4, 0.77, 15.92], [-7.46, 0.77, 15.92], [-5.95, -3.41, 16.31], [-8.93, 0.38, 16.93], [-6.88, -4.68, 17.16], [-8.0, 1.92, 17.16], [-5.95, 3.92, 17.25], [-5.95, -1.89, 17.26], [-2.98, -0.99, 18.0], [-4.48, 4.53, 18.12], [-4.45, -2.06, 18.12], [-5.95, 0.25, 18.17], [-6.88, 2.78, 18.27], [-5.03, 2.78, 18.27], [-2.05, -1.15, 19.54], [-3.9, -1.15, 19.54], [-8.93, 1.38, 19.64], [-4.45, -2.9, 19.69], [-4.48, 3.69, 19.69], [-5.95, 2.62, 19.81], [-5.95, -3.08, 20.56], [-5.94, 4.27, 20.52], [-5.02, -0.26, 20.61], [-0.94, -0.26, 20.66], [-5.95, 1.27, 20.86], [-5.95, -1.54, 21.46], [-10.45, 0.87, 21.87], [-7.41, 0.87, 21.86], [-8.93, 1.73, 21.93], [-7.39, 3.31, 22.1], [-7.44, -3.27, 22.15], [-2.98, -1.57, 22.09], [-1.46, -0.82, 22.33], [-4.5, -0.82, 22.24], [-5.92, 1.54, 22.67], [-5.93, -1.23, 23.27], [-6.81, 0.29, 23.48], [-11.05, 0.26, 23.51], [-5.89, -4.33, 23.68], [-5.97, 2.86, 23.88], [-5.86, -2.65, 24.27], [-7.5, 3.06, 24.44], [-7.27, -3.64, 24.59], [-3.24, -1.26, 24.41], [-10.14, 1.34, 24.34], [-7.84, 1.11, 24.56], [-3.44, 2.04, 46.93], [-9.88, -0.8, 45.67], [-1.43, 1.47, 45.12], [-10.76, -1.62, 44.58], [-8.4, -3.77, 43.99], [-9.56, -4.86, 43.74], [-6.91, -3.4, 43.47], [-8.83, -6.21, 43.23], [-1.7, 2.23, 42.64], [-2.6, 4.65, 42.09], [-1.88, 3.34, 41.48], [-9.35, -2.88, 40.91], [-2.82, 2.74, 40.31], [-0.45, 0.65, 39.76], [-8.56, -2.64, 39.53], [-7.9, -5.58, 39.23], [-7.85, -3.99, 39.0], [-9.64, -2.14, 38.43], [-3.6, 2.48, 37.83], [-9.82, -1.05, 37.26], [-1.41, 1.52, 36.69], [-10.76, -1.65, 36.09], [-8.39, -3.75, 35.54], [-9.55, -4.84, 35.31], [-6.9, -3.38, 35.01], [-8.84, -6.19, 34.78], [-1.7, 2.26, 34.21], [-2.61, 4.68, 33.61], [-1.88, 3.35, 33.04], [-9.35, -2.88, 32.47], [-2.82, 2.74, 31.87], [-0.45, 0.65, 31.32], [-8.56, -2.64, 31.09], [-7.9, -5.6, 30.78], [-7.85, -4.0, 30.57], [-9.53, -2.1, 29.91], [-3.5, 2.52, 29.43], [-9.72, -0.98, 28.77], [-1.25, 1.44, 28.42], [-10.31, -1.69, 27.42], [-8.23, -3.98, 27.31], [-9.36, -5.1, 27.05], [-6.96, -3.33, 26.53], [-8.76, -6.46, 26.45], [-1.53, 1.95, 25.88], [-5.42, -2.36, 46.93], [-2.93, 1.39, 45.67], [-6.39, 3.67, 45.12], [-3.81, 0.58, 44.58], [-4.43, 5.02, 43.99], [-5.59, 3.93, 43.74], [-2.94, 5.39, 43.47], [-4.86, 2.59, 43.23], [-3.68, -2.16, 42.64], [-4.58, 0.25, 42.09], [-3.86, -1.06, 41.48], [-2.4, -0.68, 40.91], [-4.8, -1.65, 40.31], [-5.41, 2.85, 39.76], [-1.61, -0.44, 39.53], [-3.93, 3.21, 39.23], [-3.88, 4.8, 39.0], [-2.69, 0.06, 38.43], [-5.59, -1.92, 37.83], [-2.88, 1.15, 37.26], [-6.37, 3.72, 36.69], [-3.81, 0.54, 36.09], [-4.42, 5.05, 35.54], [-5.58, 3.96, 35.31], [-2.93, 5.41, 35.01], [-4.87, 2.61, 34.78], [-3.68, -2.14, 34.21], [-4.59, 0.28, 33.61], [-3.87, -1.05, 33.04], [-2.4, -0.68, 32.47], [-4.8, -1.65, 31.87], [-5.41, 2.85, 31.32], [-1.61, -0.44, 31.09], [-3.92, 3.23, 30.81], [-3.86, 4.81, 30.59], [-2.73, 0.04, 30.03], [-5.58, -1.91, 29.39], [-2.77, 1.19, 28.91], [-6.23, 3.64, 28.47], [-3.64, 0.69, 27.68], [-3.97, 4.77, 27.62], [-5.39, 4.14, 27.19], [-2.77, 5.08, 26.53], [-4.84, 2.76, 26.36], [-3.27, -1.58, 26.24], [-10.38, -0.16, 46.93], [-4.92, -3.0, 45.67], [-8.37, -0.73, 45.12], [-5.8, -3.81, 44.58], [-6.41, 0.63, 43.99], [-7.57, -0.46, 43.74], [-4.93, 1.0, 43.47], [-6.84, -1.81, 43.23], [-8.64, 0.03, 42.64], [-6.57, -4.14, 42.09], [-8.83, 1.14, 41.48], [-7.36, 1.52, 40.91], [-9.77, 0.54, 40.31], [-7.4, -1.55, 39.76], [-6.58, 1.76, 39.53], [-5.91, -1.18, 39.23], [-5.86, 0.41, 39.0], [-7.65, 2.26, 38.43], [-10.55, 0.28, 37.83], [-4.86, -3.25, 37.26], [-8.36, -0.68, 36.69], [-5.8, -3.85, 36.09], [-6.4, 0.65, 35.54], [-7.57, -0.44, 35.31], [-4.92, 1.01, 35.01], [-6.85, -1.79, 34.78], [-8.64, 0.06, 34.21], [-6.58, -4.12, 33.61], [-8.83, 1.15, 33.04], [-7.36, 1.52, 32.47], [-9.77, 0.54, 31.87], [-7.4, -1.55, 31.32], [-6.58, 1.76, 31.09], [-5.91, -1.18, 30.79], [-5.86, 0.41, 30.56], [-7.69, 2.25, 29.98], [-10.62, 0.22, 29.38], [-4.82, -3.22, 28.82], [-8.29, -0.26, 28.38], [-5.66, -3.63, 27.48], [-6.06, 0.55, 27.03], [-7.47, -0.18, 27.01], [-4.61, 1.08, 26.47], [-7.36, -1.7, 26.44], [-8.34, 0.53, 25.79]], "largest_force_eV_per_A": 0.049}, "notes_on_the_results": {"warnings": ["Alone, the slab of MgB₇ has states deep in its gap, as a face that isn't fully reconstructed does. Its bare levels, the dipole and the work may therefore be far from a real surface's, and so may the line-up where the crystals hardly bond.", "The joined cell has next to no gap in r²SCAN, so the offsets depend on how the states there are filled.", "Alone, the slab of SiO₂ has rearranged, moving an atom of O by 2.1 Å. Its bare levels are that slab's, and the work is measured against it.", "The joined cell is the search's own, and wasn't started again from the lower bare film, so it may not be the lowest. A lower one would have a higher work, and could have another line-up and dipole.", "The comparison with measurements had each search's own bare slabs and joined cell, so it doesn't test a work that is found this way."], "why_null": "Values of bare_ionisation_energy_eV, bare_electron_affinity_eV and interface_dipole_eV that aren't known to be sound are left out."}, "run_times": ["structure search with the learned potential PET-MAD and D3 (327 atoms): 1,289 s on 16 vCPUs (Intel Xeon).", "r²SCAN+rVV10 potentials and edges of a bulk crystal in our DFT code, 2 runs (9 to 32 atoms): 8 to 11 s each on 16 vCPUs (AMD EPYC, Intel Xeon).", "HSE06 band edges of a bulk crystal in our DFT code, 2 runs (9 to 32 atoms): 16 to 22 s each on 16 vCPUs (AMD EPYC, Intel Xeon).", "r²SCAN+rVV10 relaxation of a slab in our DFT code, 6 runs (135 to 327 atoms): 96 to 1,987 s each on 16 vCPUs (AMD EPYC).", "r²SCAN+rVV10 single point of a slab in our DFT code, 5 runs (135 to 327 atoms): 52 to 381 s each on 16 vCPUs (AMD EPYC).", "r²SCAN+rVV10 relaxation of the film that starts from the table's slab in our DFT code (135 atoms): 121 s on 16 vCPUs (Intel Xeon).", "r²SCAN+rVV10 single point of the film that starts from the table's slab in our DFT code (135 atoms): 61 s on 16 vCPUs (Intel Xeon).", "HSE06 band edges of MgB₇, at listed points and over the zone, in our DFT code (32 atoms): 12 s on 16 vCPUs (Intel Xeon).", "HSE06 band edges of SiO₂, at listed points and over the zone, in our DFT code (9 atoms): 8 s on 16 vCPUs (AMD EPYC)."]}